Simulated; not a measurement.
{"film": "amorphous InGaZnO₄ of low density (4.75 g/cm³)", "defect": "one added F", "series": "Added F atoms in amorphous InGaZnO₄ of low density (4.75 g/cm³), from site to site", "method": "Plane-wave PAW DFT in our DFT code, at the one k-point (¼, ¼, ¼) and at the film's own fixed lattice. r²SCAN found the structures, with the middle of a smooth cutoff at 330 eV in the searches and then at 540 eV. HSE06, DD-PBE0 and HISS are single points at those structures, at 510 eV. DD-PBE0 has 1/ε∞ = 0.337 of exact exchange, by the film's calculated ε∞, and HISS is a double range-separated hybrid. An even number of electrons was relaxed without spin, and then tested for a lower magnetic state in r²SCAN, but not in the hybrids. \"HSE06, relaxed\" is no single point, but has each structure converged again in HSE06. At each charge DFT relaxed starting structures about the site. Where a first round of those gave a form of the wanted sort, with an even number of electrons, a learned potential proposed more. The lowest form of that sort was taken, which needn't be the lowest in the cell. Where hops were searched, it then settled, step by step, into any lower minimum that it reaches with its charge kept, either over less than 0.2 eV or, if that minimum is no hop away, by a way no higher than its lowest hop. The film wasn't annealed about it. Only the ion F⁻ was searched, between the film's atoms or in the place of an O that it pushes out. The first starts lay within about 3.5 Å of the chosen O, and were followed wherever they relaxed to. A hop moves the defect by over 1.5 Å, or changes which anions are bonded to each other. It keeps its charge all the way, and in r²SCAN has a barrier back of at least 0.15 eV. Ways on which the charge leaves for a band weren't aimed at, and don't count. A move of under 2.5 Å counts only if the ion both loses a metal and gains one. Changing places with an O was hardly searched. A hop may only cross the void that it's in, and leaving that can take several times as much, so the lowest doesn't show how mobile it is. A hop's barrier is r²SCAN's highest saddle over the start, with no zero-point energy or correction for images. Where it has several, those within 0.1 eV of that one were tested too, and some lower ones, as where its prefactor is large. Its rate adds the waiting time over any of them that lengthens the wait by a quarter or more in some method. An untested one may still be the slowest. A rate is along that one way, and counts no time in any minimum but the start. A hop's end may fall further. A single hop may be undone, so these aren't the activation energies of diffusion. Climbing-image nudged elastic bands (NEBs) ran towards the likeliest neighbouring minima. A saddle was sought at each hump, and any that converged was relaxed down both sides, until saddles, or NEBs with no hump, joined the two ends, or a few rounds had run. The lowest hops found are given, with each sort of end in turn. Rates are from harmonic transition-state theory with quantum modes and no thermal expansion, times Skodje and Truhlar's tunnelling factor for a parabolic barrier. A prefactor is one saddle's rate divided by exp(−barrier/kT), so it includes the zero-point energy, which the barrier leaves out. Every method's rate has r²SCAN's prefactor, in which any other mode within 15 cm⁻¹ of zero counts as 15. The modes are the whole cell's, at the lower cutoff. Structures and charges are r²SCAN's. A way that was still unjoined after a few rounds of NEBs was dropped, unless those put it under every joined hop, in which case more were run. In, Ga and Zn count as bonded to O, F or N within 2.65, 2.35 and 2.5 Å, and to Cl within 0.35 more. Two anions are bonded within 2.1 Å, or 2.3 with Cl. A metal's count of O leaves out an added O₂. Its bond to O is broken or made if it passes that length by 0.15 Å on both sides.", "film's_making": "The film is modelled by 8 cubic, periodic and stoichiometric cells of 168 atoms, with no surface and no hydrogen of their own. A learned potential cooled each from a melt, at 10 K/ps from 1,900 to 700 K, in a swollen box that it then released, which left it less dense, with wider voids. r²SCAN relaxed the cells to zero pressure, though a cube keeps a shear stress of about 1 GPa, and aged them: it put a vacancy (neutral, and +2) or a proton at each O, or a hydride beside each metal atom, relaxed, undid that and relaxed again, and kept any form that was over 0.04 eV lower with no O–O or metal–metal bond. A wider search can still find lower ones. A sputtered or ALD film isn't made so, and its structure may differ.", "known_errors": "At 14 sites of seven such defects in two compositions, r²SCAN's search was repeated with about twice the starts and paths. Two, of F and Cl in an O's place, found lower starts and hadn't ended. Of the others' 14 lowest barriers, eight stayed within 0.05 eV, and six fell, by 3 to 23%, so a lower hop is often missed. Converged again in cells four times as large, in r²SCAN at the lower cutoff, 13 barriers moved by 0.06 eV (root mean square; 4% of their mean), and one of them by about 20%. Another, which moves 26 atoms, didn't converge there. At the same structures, 94 r²SCAN barriers, none of them O₂'s, differed in VASP by 0.05 eV (root mean square; 4% of their mean), and the oxide ion's by 9%. Against the RPA at the same structures, 131 barriers of F, Cl, N₂ and the oxide ion differed by 8% in r²SCAN, 4% in HSE06, 5% in DD-PBE0 and 14% in HISS (root mean squares, over their mean of 1.3 eV). These defects' prefactors weren't tested, and nor was the harmonic approximation.", "lab_check": "We know of no measured barrier or rate that is surely this defect's, so these values are unchecked.", "cell": {"atoms": "In24 Ga24 Zn24 O96", "side_Å": 13.84, "film's_density_g/cm³": 4.75}, "site": "cell 6, site 102, an O that was chosen at random, apart from its cell's others", "charges": [{"charge": "−1", "start": {"it_is": "a fluoride ion", "its_anions": [{"atom": "F", "its_metals_(and_how_many_O_each_has)": "Zn at 1.93 Å (3 O), In at 2.25 Å (5 O)", "Bader_charge_e": -0.77}]}, "search": "42 relaxations at neighbouring places, 18 NEBs and 27 saddles, some of which may be the same", "hops": [{"hop": "F moves to another place", "its_move_Å": 2.99, "its_metals": {"kept": "Zn", "lost": "In", "gained": "Ga"}, "saddles_on_the_way": 1, "film's_change": {"furthest_move": "F by 2.99 Å", "move_over_0.5_Å": "1 F and 1 Zn", "bonds_made": "1 In–O and 1 Zn–O"}, "saddle": {"its_unstable_mode_moves_most": "F", "its_anions": [{"atom": "F", "its_metals_(and_how_many_O_each_has)": "Zn at 1.94 Å (3 O), In at 2.48 Å (5 O)", "Bader_charge_e": -0.8}], "atoms_within_3.5_Å_of_the_moving_F_xyz": "F 0.00 0.00 0.00; Zn 1.25 0.48 -1.40; In 0.68 -2.39 0.02; Ga -2.47 -0.81 -0.18; O 1.41 -1.48 -1.69; O -1.40 -2.22 0.42; O 0.95 -2.04 2.09; O -2.92 0.98 -0.14; O 0.72 1.99 -2.35", "imaginary_wavenumber_cm⁻¹": 90}, "end": {"it_is": "a fluoride ion", "its_anions": [{"atom": "F", "its_metals_(and_how_many_O_each_has)": "Ga at 1.94 Å (4 O), Zn at 2.05 Å (3 O)", "Bader_charge_e": -0.8}]}, "end_over_the_start_eV": {"r²SCAN": 0.05, "HSE06": 0.11, "DD-PBE0": 0.13, "HISS": 0.19, "HSE06, relaxed": 0.11}, "barrier_eV": {"r²SCAN": 0.26, "HSE06": 0.3, "DD-PBE0": 0.32, "HISS": 0.36, "HSE06, relaxed": 0.29}, "barrier's_range_across_methods": {"eV": 0.1, "percent_of_their_mean": 32}, "zero-point_change_eV": -0.01, "rates": {"100 °C": {"prefactor_THz": 1.4, "log10_of_the_rate_per_second": {"r²SCAN": 8.6, "HSE06": 8.1, "DD-PBE0": 7.9, "HISS": 7.3, "HSE06, relaxed": 8.2}, "range_in_decades": 1.3}, "250 °C": {"prefactor_THz": 1.3, "log10_of_the_rate_per_second": {"r²SCAN": 9.6, "HSE06": 9.2, "DD-PBE0": 9.0, "HISS": 8.6, "HSE06, relaxed": 9.3}, "range_in_decades": 0.9}, "400 °C": {"prefactor_THz": 1.2, "log10_of_the_rate_per_second": {"r²SCAN": 10.1, "HSE06": 9.8, "DD-PBE0": 9.7, "HISS": 9.4, "HSE06, relaxed": 9.9}, "range_in_decades": 0.7}}}, {"hop": "F moves to another place", "its_move_Å": 1.75, "its_metals": {"kept": "Zn", "lost": "In", "gained": "Zn"}, "saddles_on_the_way": 1, "film's_change": {"furthest_move": "F by 1.75 Å", "move_over_0.5_Å": "1 F and 1 Zn", "bonds_broken": "1 In–O and 1 Zn–O", "bonds_made": "2 Zn–O"}, "saddle": {"its_unstable_mode_moves_most": "F", "its_anions": [{"atom": "F", "its_metals_(and_how_many_O_each_has)": "Zn at 1.85 Å (3 O)", "Bader_charge_e": -0.78}], "atoms_within_3.5_Å_of_the_moving_F_xyz": "F 0.00 0.00 0.00; Zn 0.44 -0.27 -1.78; Zn -0.73 2.36 1.42; O 0.20 -2.26 -2.19; O -0.40 0.91 -3.00; O -0.83 2.99 -0.70; O -0.16 -3.17 1.37", "imaginary_wavenumber_cm⁻¹": 63}, "end": {"it_is": "a fluoride ion", "its_anions": [{"atom": "F", "its_metals_(and_how_many_O_each_has)": "Zn at 1.93 Å (3 O), Zn at 2.05 Å (3 O)", "Bader_charge_e": -0.78}]}, "end_over_the_start_eV": {"r²SCAN": 0.2, "HSE06": 0.1, "DD-PBE0": 0.16, "HISS": 0.23, "HSE06, relaxed": 0.09}, "barrier_eV": {"r²SCAN": 0.39, "HSE06": 0.28, "DD-PBE0": 0.33, "HISS": 0.38, "HSE06, relaxed": 0.28}, "barrier's_range_across_methods": {"eV": 0.11, "percent_of_their_mean": 33}, "zero-point_change_eV": -0.05, "rates": {"100 °C": {"prefactor_THz": 29.0, "log10_of_the_rate_per_second": {"r²SCAN": 8.2, "HSE06": 9.7, "DD-PBE0": 9.1, "HISS": 8.3, "HSE06, relaxed": 9.7}, "range_in_decades": 1.5}, "250 °C": {"prefactor_THz": 26.0, "log10_of_the_rate_per_second": {"r²SCAN": 9.7, "HSE06": 10.7, "DD-PBE0": 10.3, "HISS": 9.7, "HSE06, relaxed": 10.7}, "range_in_decades": 1.0}, "400 °C": {"prefactor_THz": 24.0, "log10_of_the_rate_per_second": {"r²SCAN": 10.5, "HSE06": 11.3, "DD-PBE0": 10.9, "HISS": 10.5, "HSE06, relaxed": 11.3}, "range_in_decades": 0.8}}}], "barriers_of_the_other_hops_that_were_found,_in_r²SCAN_at_the_lower_cutoff_eV": [0.93, 1.38, 1.38, 2.44, 2.61], "notes": ["While its hops were searched, it settled 0.68 eV under the first search's lowest form, in r²SCAN, and they start from there."]}], "note_on_the_runs": "A run of rough relaxations has up to four, with the time of all and the steps of the longest.", "run_times": ["rough r²SCAN relaxations of a search, in our DFT code, 12 runs (169 atoms): 396 to 2,175 s each on 4 vCPUs (AMD EPYC, Intel Xeon).", "rough r²SCAN bands, with their saddles and descents, in our DFT code, 18 runs (169 atoms): 298 to 6,013 s each on 4 vCPUs (AMD EPYC, AMD EPYC 9755, Intel Xeon).", "r²SCAN saddle search and single point, in our DFT code, 2 runs (169 atoms): 290 to 354 s each on 8 vCPUs (AMD EPYC, AMD EPYC 9755).", "single points in HSE06, DD-PBE0, HISS, with the search for lower states, in our DFT code, 4 runs (169 atoms): 48 to 79 s each on one H100.", "HSE06 saddle search and single point, in our DFT code, 2 runs (169 atoms): 33 to 34 s each on one H100.", "r²SCAN relaxation and single point, in our DFT code, 2 runs (169 atoms): 224 to 233 s each on 8 vCPUs (AMD EPYC).", "HSE06 relaxation and single point, in our DFT code, 2 runs (169 atoms): 24 s each on one H100.", "the whole cell's rough r²SCAN force constants, by finite differences, in our DFT code, 3 runs (169 atoms): 232 to 281 s each on one H100."]}